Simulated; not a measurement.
{"formula": "Fr4KLiGa2F12", "space_group": "R-3m", "property": "orbital make-up of the electronic states", "method": {"name": "r²SCAN, with Löwdin's projections of the states", "program": "our DFT code", "known_error": "In our tests on 61 crystals, our DFT code and VASP agreed within 0.05 eV on a centre and 1 point on a share nine times in ten, but another choice of orbitals often changes a share by 10 to 60% of itself, and typically moves a centre by 0.1 eV, or by 0.3 for an early metal's d and 0.7 for a metal's p."}, "notes": ["Our DFT code projects the states on free atoms' orbitals, made orthogonal by Löwdin's method, and our own script averages over energy, so counts and shares are approximate.", "A shell's centre is the mean energy of the middle 80% of its filled states, over all its element's atoms, and its marks are the means around their 10% and 90% points. Its count includes its share of the bonds, so a formally empty shell has one too.", "What a shell has below the lowest energy that is counted, as in the 2s bands of N, O and F, is left out, so its count can be short.", "Energies are from the valence-band top, and states are counted down to −12 eV, or −17 for K 3p and Ga 4s. A shell may have gaps between its marks, so its centre is a mean and needn't be a level. Weight in a distant band can pull a mark far out, and the centre too.", "The shares of the highest filled and the lowest empty state are means over any states that are degenerate with them. Those within 0.3 eV can differ, since a flatter band nearby can outweigh that state.", "The values leave out spin–orbit coupling.", "The remaining notes are on the crystal's structure and ground state.", "Nearly all the compounds of Fr from which the hull is built are copies of like elements' compounds, so a missing competing phase is likelier than usual.", "The gap of a halide in r²SCAN is typically 25 to 35% too narrow, by our tests.", "With spin–orbit coupling a gap in r²SCAN is usually too narrow, so it needn't be nearer the real one than the gap without."], "caution": "Some of these results are doubtful; see the notes after them.", "structure": {"cell": {"a": 6.424, "c": 30.689}, "sites": [["Fr", "6c", 0, 0, 0.133], ["Fr", "6c", 0, 0, 0.2863], ["K", "3a", 0, 0, 0], ["Li", "3b", 0, 0, 0.5], ["Ga", "6c", 0, 0, 0.4156], ["F", "18h", 0.1342, 0.8658, 0.4553], ["F", "18h", 0.1411, 0.8589, 0.6183]], "relaxed_in": "r²SCAN", "starting_structure": "a guess, made by putting other elements into another crystal's structure, with its cell estimated from like compounds, by learned potentials and a fit to DFT's volumes"}, "values": {"filled_shells": {"K 3p": {"electrons_per_atom": 6.0, "centre_eV": -9.51, "lower_mark_eV": -9.6, "upper_mark_eV": -9.5}, "Ga 4s": {"electrons_per_atom": 0.4, "centre_eV": -4.34, "lower_mark_eV": -4.4, "upper_mark_eV": -3.9}, "Ga 4p": {"electrons_per_atom": 0.6, "centre_eV": -2.58, "lower_mark_eV": -3.6, "upper_mark_eV": -2.0}, "F 2p": {"electrons_per_atom": 5.7, "centre_eV": -0.96, "lower_mark_eV": -3.1, "upper_mark_eV": -0.1}}, "shares_within_0.3_eV_of_the_valence_band_top_percent": {"F 2p": 95, "the rest": 5}, "shares_within_0.3_eV_of_the_conduction_band_bottom_percent": {"Ga 4s": 9, "F 2p": 5, "the rest": 86}, "shares_of_the_highest_filled_state_percent": {"F 2p": 94, "the rest": 6}, "shares_of_the_lowest_empty_state_percent": {"Ga 4s": 8, "F 2p": 4, "the rest": 88}}, "ground_state": {"method": "r²SCAN", "program": "our DFT code", "energy_above_hull_meV_per_atom": 0, "magnetic_order": "none"}, "notes_on_the_results": {"notes": ["The highest energy at which K 3p holds most of the states is −9.48 eV, and the next band begins 5.00 eV above that.", "The rest of the states lies in shells that aren't named, such as most elements' outer s, or in no orbital, as between the atoms. At the conduction-band bottom it is so large that the named shells are a poor description. Most metals' empty p shells aren't projected on, so their neighbours' counts and shares take in part of that weight."]}, "run_times": {"this_property": ["Our DFT code, r²SCAN single point with density of states (20 atoms, 5×5×5 k-mesh, 10×10×10 k-mesh for the density of states): 20 s on 16 vCPUs (AMD EPYC)."]}}